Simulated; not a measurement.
{"formula": "CaPd3Sn2", "space_group": "Pnma", "property": "Bader charges", "method": {"name": "r²SCAN, with Bader's analysis of the density", "program": "our DFT code", "known_error": "In our tests on over 100 crystals, our DFT code's and VASP's mean charges of an element differed by 0.01 e in the median, and by about 0.3 e at most, in perchlorates, where our DFT code's match a calculation with all the electrons."}, "notes": ["Sites are numbered by element in the order of the structure's list, and are given only where an element's atoms differ by 0.05 e or more.", "A Bader charge is not an oxidation state: in a salt it's usually smaller, and in an alloy it also counts how the atoms share the space.", "Our own script averages the atoms' charges, and gives any maximum of the density on a bond between two like atoms of a non-metal or metalloid to those atoms.", "Electrons between the atoms, as in an electride, count as an atom's unless the density has a maximum there.", "The values leave out spin–orbit coupling."], "caution": "The crystal's structure or ground state is in some doubt; see the notes after the results.", "values": {"mean_charges_e": {"Ca": 1.41, "Pd": -0.7, "Sn": 0.35}, "charges_of_unlike_sites_e": {"Pd1": -0.73, "Pd2": -0.7, "Pd3": -0.67}, "mean_basin_volumes_Å3": {"Ca": 13.4, "Pd": 20.8, "Sn": 20.7}}, "structure": {"cell": {"a": 9.815, "b": 4.718, "c": 10.135}, "sites": [["Ca", "4c", 0.2354, 0.25, 0.068], ["Pd", "4c", 0.1045, 0.25, 0.3632], ["Pd", "4c", 0.2495, 0.25, 0.7723], ["Pd", "4c", 0.483, 0.25, 0.5979], ["Sn", "4c", 0.0188, 0.25, 0.6265], ["Sn", "4c", 0.3843, 0.25, 0.3528]], "relaxed_in": "r²SCAN", "starting_structure": "a guess, made by putting other elements into another crystal's structure, and relaxing or resizing it with learned potentials"}, "ground_state": {"method": "r²SCAN", "program": "our DFT code", "energy_above_hull_meV_per_atom": 0, "magnetic_order": "none"}, "notes_on_the_results": {"notes": ["The remaining notes are on the crystal's structure and ground state.", "Learned potentials relaxed some other structures of this formula and put them higher, and DFT didn't calculate them, so one may still be lower."]}, "run_times": {"this_property": ["Our DFT code, r²SCAN single point with Bader charges (24 atoms, 192 k-points): 20 s on 16 vCPUs (AMD EPYC)."]}}